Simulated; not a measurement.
{"formula": "YSi4B18C", "space_group": "C2/m", "property": "Bader charges", "method": {"name": "r²SCAN, with Bader's analysis of the density", "program": "our DFT code", "known_error": "In our tests on over 100 crystals, our DFT code's and VASP's mean charges of an element differed by 0.01 e in the median, and by about 0.3 e at most, in perchlorates, where our DFT code's match a calculation with all the electrons."}, "notes": ["Sites are numbered by element in the order of the structure's list, and are given only where an element's atoms differ by 0.05 e or more.", "A Bader charge is not an oxidation state: in a salt it's usually smaller, and in an alloy it also counts how the atoms share the space.", "Our own script averages the atoms' charges, and gives any maximum of the density on a bond between two like atoms of a non-metal or metalloid to those atoms.", "The remaining notes are on the crystal's structure and ground state.", "In an intermetallic compound, boride, carbide or silicide of a transition metal, the gap in r²SCAN can be too wide as well as too narrow."], "structure": {"cell": {"a": 12.274, "b": 10.001, "c": 7.886, "beta": 104.95}, "sites": [["Y", "4e", 0.25, 0.25, 0], ["Si", "4i", 0.0711, 0, 0.9276], ["Si", "4i", 0.2354, 0, 0.1615], ["Si", "8j", 0.0384, 0.193, 0.7551], ["B", "4i", 0.3763, 0, 0.0631], ["B", "4i", 0.4877, 0, 0.7697], ["B", "8j", 0.0342, 0.3564, 0.9127], ["B", "8j", 0.1091, 0.4105, 0.1274], ["B", "8j", 0.1185, 0.2044, 0.3947], ["B", "8j", 0.1423, 0.3704, 0.4879], ["B", "8j", 0.1577, 0.219, 0.6248], ["B", "8j", 0.1965, 0.3239, 0.3024], ["B", "8j", 0.2125, 0.0851, 0.5222], ["B", "8j", 0.2386, 0.1537, 0.3271], ["C", "4i", 0.4482, 0, 0.551]], "relaxed_in": "r²SCAN", "starting_structure": "a guess, made by putting other elements into another crystal's structure, and relaxing or resizing it with learned potentials"}, "values": {"mean_charges_e": {"Y": 1.88, "Si": 1.06, "B": -0.25, "C": -1.59}, "charges_of_unlike_sites_e": {"Si1": -0.5, "Si2": 1.36, "Si3": 1.7, "B1": -0.71, "B2": 0.71, "B3": -0.69, "B4": -0.12, "B5": -0.62, "B6": 0.68, "B7": -0.68, "B8": -0.13, "B9": 0.11, "B10": -0.81}, "mean_basin_volumes_Å3": {"Y": 13.4, "Si": 13.0, "B": 8.7, "C": 12.5}}, "ground_state": {"method": "r²SCAN", "program": "our DFT code", "energy_above_hull_meV_per_atom": 2, "magnetic_order": "none"}, "run_times": {"this_property": ["Our DFT code, r²SCAN single point with Bader charges (48 atoms, 90 k-points): 33 s on 16 vCPUs (AMD EPYC)."]}}